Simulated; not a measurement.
{"series": "Single impacts of Ar at 50 eV on a rearranged form of amorphous Si₃N₄ with NH₂ and NH, along the normal", "what_changes": "the aim", "about": "These values are gathered from the members' own records, and the series may have further members that aren't given here. A pair of members is compared in the methods that have both. The methods disagree on it if two put it in opposite orders, each by more than any stated margin, and it's otherwise too close to tell if one is within that margin. Signs are counted likewise. A percentage is null where the mean size is within the margin. Agreement between methods doesn't show that they're right.", "quantities": [{"quantity": "the share of its energy that the projectile takes away, in %", "methods_and_checks": ["Each value is from one trajectory of a neutral atom into a slab at rest, by Born–Oppenheimer dynamics in VASP in the functional that is named. It hasn't been checked against measurements. The periodic cells are small, which can change what leaves and the damage. Such cells were tested against much larger ones with Ar, on a learned potential. Where either cell lost an atom off its top, both lost as many in about 70%. The counts of broken bonds differed by 28% of their mean. Bonds are judged by distance."], "members": [{"member": "a point 0.1 Å from the highest Si atom", "note": "In r²SCAN: The Ar is reflected, and keeps 1.52 eV (3.0% of its energy). Knocked off the top: H. Once relaxed, atoms of the slab that have moved by over 1 Å: 3 Si, 6 N and 10 H (the deepest began 4.3 Å beneath the host's top), of which 1 took a like atom's place (1 with no change of bonds, as when a group turns). The furthest move is 4.20 Å. Bonds between its remaining atoms that are broken: 6 Si–N. New ones: 7 Si–N (1.71 to 1.97 Å). Its own record lists a doubt.", "r²SCAN": 3.0}, {"member": "a point 0.1 Å from the middle of the widest gap between the top atoms", "note": "In r²SCAN: The Ar is reflected, and keeps 2.42 eV (4.8% of its energy). Knocked out through the back: N. The impact reaches the slab's back, so the slab wasn't relaxed. Its own record lists a doubt.", "r²SCAN": 4.8}, {"member": "point 1 of an evenly scattered sequence", "note": "In r²SCAN: The Ar is reflected, and keeps 2.74 eV (5.5% of its energy). Nothing else leaves within 451 fs. No bond is left broken or new.", "r²SCAN": 5.5}, {"member": "point 2 of an evenly scattered sequence", "note": "In r²SCAN: The Ar is reflected, and keeps 1.72 eV (3.4% of its energy). Nothing else leaves within 294 fs. The impact reaches the slab's back, so the slab wasn't relaxed. Its own record lists a doubt.", "r²SCAN": 3.4, "PBEsol": 2.8, "RPBE": 4.4}]}, {"quantity": "the projectile's greatest depth beneath the host's highest atom, in Å", "methods_and_checks": ["Each value is from one trajectory of a neutral atom into a slab at rest, by Born–Oppenheimer dynamics in VASP in the functional that is named. It hasn't been checked against measurements."], "members": [{"member": "a point 0.1 Å from the highest Si atom", "note": "Its own record lists a doubt.", "r²SCAN": 0.82}, {"member": "a point 0.1 Å from the middle of the widest gap between the top atoms", "note": "Its own record lists a doubt.", "r²SCAN": 5.45}, {"member": "point 1 of an evenly scattered sequence", "r²SCAN": 4.55}, {"member": "point 2 of an evenly scattered sequence", "note": "Its own record lists a doubt.", "r²SCAN": 2.88, "PBEsol": 2.94, "RPBE": 3.02}]}, {"quantity": "the greatest kinetic energy of any of the slab's atoms, in eV", "methods_and_checks": ["Each value is from one trajectory of a neutral atom into a slab at rest, by Born–Oppenheimer dynamics in VASP in the functional that is named. It hasn't been checked against measurements."], "members": [{"member": "a point 0.1 Å from the highest Si atom", "note": "Its own record lists a doubt.", "r²SCAN": 20.41}, {"member": "a point 0.1 Å from the middle of the widest gap between the top atoms", "note": "Its own record lists a doubt.", "r²SCAN": 17.2}, {"member": "point 1 of an evenly scattered sequence", "r²SCAN": 9.17}, {"member": "point 2 of an evenly scattered sequence", "note": "Its own record lists a doubt.", "r²SCAN": 12.04, "PBEsol": 13.23, "RPBE": 12.4}]}, {"quantity": "the potential energy at the step with the greatest force on the projectile, in eV", "methods_and_checks": ["Single points in VASP on structures from one r²SCAN trajectory for each member, counted from the slab at rest and the projectile far away. All the methods share those structures, and what an impact leaves is partly chance, so their agreement doesn't make a jump between members a trend. No such energy has been checked against a measurement."], "members": [{"member": "a point 0.1 Å from the highest Si atom", "note": "Its own record lists a doubt.", "r²SCAN": 12.07, "r²SCAN+rVV10": 11.97, "PBEsol": 11.26, "RPBE": 12.11}, {"member": "a point 0.1 Å from the middle of the widest gap between the top atoms", "note": "Its own record lists a doubt.", "r²SCAN": 16.49, "r²SCAN+rVV10": 16.28, "PBEsol": 15.5, "RPBE": 16.91}, {"member": "point 1 of an evenly scattered sequence", "r²SCAN": 20.14, "r²SCAN+rVV10": 19.91, "PBEsol": 19.16, "RPBE": 20.92}, {"member": "point 2 of an evenly scattered sequence", "note": "Its own record lists a doubt.", "r²SCAN": 25.77, "r²SCAN+rVV10": 25.58, "PBEsol": 24.68, "RPBE": 26.37}], "agreement": {"margin": 0.2, "all methods": {"on_each_member's_sign": {"agree": 4, "disagree": 0}, "on_each_pair's_order": {"agree": 6, "disagree": 0}}, "r²SCAN+rVV10 against r²SCAN": {"on_each_member's_sign": {"agree": 4, "disagree": 0}, "on_each_pair's_order": {"agree": 6, "disagree": 0}, "mean_difference": -0.182, "mean_absolute_difference_as_percent_of_the_mean_size": 1.0, "mean_absolute_difference_in_changes_between_members_as_percent_of_their_mean_size": 0.9}, "PBEsol against r²SCAN": {"on_each_member's_sign": {"agree": 4, "disagree": 0}, "on_each_pair's_order": {"agree": 6, "disagree": 0}, "mean_difference": -0.967, "mean_absolute_difference_as_percent_of_the_mean_size": 5.2, "mean_absolute_difference_in_changes_between_members_as_percent_of_their_mean_size": 1.9}, "RPBE against r²SCAN": {"on_each_member's_sign": {"agree": 4, "disagree": 0}, "on_each_pair's_order": {"agree": 6, "disagree": 0}, "mean_difference": 0.46, "mean_absolute_difference_as_percent_of_the_mean_size": 2.5, "mean_absolute_difference_in_changes_between_members_as_percent_of_their_mean_size": 5.4}}}]}